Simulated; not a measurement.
{"formula": "CaZr2N3", "space_group": "Immm", "property": "orbital make-up of the electronic states", "method": {"name": "r²SCAN, with Löwdin's projections of the states", "program": "our DFT code", "known_error": "In our tests on 61 crystals, our DFT code and VASP agreed within 0.05 eV on a centre and 1 point on a share nine times in ten, but another choice of orbitals often changes a share by 10 to 60% of itself, and typically moves a centre by 0.1 eV, or by 0.3 for an early metal's d and 0.7 for a metal's p."}, "notes": ["Our DFT code projects the states on free atoms' orbitals, made orthogonal by Löwdin's method, and our own script averages over energy, so counts and shares are approximate.", "A shell's centre is the mean energy of the middle 80% of its filled states, over all its element's atoms, and its marks are the means around their 10% and 90% points. Its count includes its share of the bonds, so a formally empty shell has one too.", "What a shell has below the lowest energy that is counted, as in the 2s bands of N, O and F, is left out, so its count can be short.", "Energies are from the Fermi level, and states are counted down to −12 eV. A shell may have gaps between its marks, so its centre is a mean and needn't be a level. Weight in a distant band can pull a mark far out, and the centre too.", "Densities of states are of both spins, and are converged to about 5%, except beside narrow peaks and in dips. Those at the Fermi level are averaged over about 0.1 eV, so beside a steep edge they take in its tail.", "The rest of the states lies in shells that aren't named, such as most elements' outer s, or in no orbital, as between the atoms. Most metals' empty p shells aren't projected on, so their neighbours' counts and shares take in part of that weight.", "The empty d shell of Ca is projected on for the shares, and not for the counts.", "The d shell of Ca is wide enough to take in part of the neighbours' states, so its weight at the Fermi level can be too high."], "structure": {"cell": {"a": 3.504, "b": 4.488, "c": 11.034}, "sites": [["Ca", "2a", 0, 0, 0], ["Zr", "4i", 0, 0, 0.3133], ["N", "2c", 0.5, 0.5, 0], ["N", "4j", 0.5, 0, 0.1974]], "relaxed_in": "r²SCAN", "starting_structure": "a guess, made by putting other elements into a known structure and scaling its cell"}, "values": {"filled_shells": {"Zr 4d": {"electrons_per_atom": 2.4, "centre_eV": -4.25, "lower_mark_eV": -5.9, "upper_mark_eV": -0.7}, "N 2p": {"electrons_per_atom": 4.2, "centre_eV": -4.24, "lower_mark_eV": -5.7, "upper_mark_eV": -2.6}}, "states_at_the_fermi_level_per_eV_per_atom": 0.47, "mean_states_per_eV_per_atom_in_ranges_from_the_fermi_level": {"−1.5 to 0 eV": 0.11, "−0.3 to 0 eV": 0.31, "0 to 0.3 eV": 0.27, "0 to 1.5 eV": 0.34}, "shares_at_the_fermi_level_percent": {"Zr 4d": 62, "Ca 3d": 24, "N 2p": 7, "the rest": 7}, "states_at_the_fermi_level_per_eV_per_atom_of_its_element": {"Ca 3d": 0.67, "Zr 4d": 0.87, "N 2p": 0.066}}, "ground_state": {"method": "r²SCAN", "program": "our DFT code", "energy_above_hull_meV_per_atom": 220, "magnetic_order": "none"}, "notes_on_the_results": {"notes": ["Within 1.5 eV of the Fermi level the density of states, per eV and atom and averaged over about 0.1 eV, is highest (0.54) at the upper end of that range. Unaveraged, it is under 0.002, as in a gap or a very light band, from about −1.67 to −1.17 eV.", "The remaining notes are on the crystal's structure and ground state.", "The crystal lies 220 meV per atom above another structure of this formula, one from our own calculations in space group P-3m1."]}, "run_times": {"this_property": ["Our DFT code, r²SCAN single point with density of states, 2 runs (6 atoms, 11×11×11 k-mesh, 20×20×20 k-mesh for the density of states): 12 to 28 s each on 16 vCPUs.", "Of these, the runs added for the analysis of the shells (methods run: r²SCAN) used 7.5 vCPU-minutes.", "Of these, the runs added for the analysis of the Fermi level (methods run: r²SCAN) used 3.2 vCPU-minutes.", "A calculation may also rest on runs that weren't added for it."]}}